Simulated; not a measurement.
{"formula": "Dy2(CO3)3", "space_group": "I2_13", "property": "orbital make-up of the electronic states", "method": {"name": "r²SCAN, with Löwdin's projections of the states", "program": "our DFT code", "known_error": "In our tests on 61 crystals, our DFT code and VASP agreed within 0.05 eV on a centre and 1 point on a share nine times in ten, but another choice of orbitals often changes a share by 10 to 60% of itself, and typically moves a centre by 0.1 eV, or by 0.3 for an early metal's d and 0.7 for a metal's p."}, "notes": ["Our DFT code projects the states on free atoms' orbitals, made orthogonal by Löwdin's method, and our own script averages over energy, so counts and shares are approximate.", "A shell's centre is the mean energy of the middle 80% of its filled states, over all its element's atoms, and its marks are the means around their 10% and 90% points. Its count includes its share of the bonds, so a formally empty shell has one too.", "What a shell has below the lowest energy that is counted, as in the 2s bands of N, O and F, is left out, so its count can be short.", "Energies are from the valence-band top, and states are counted down to −12 eV. A shell may have gaps between its marks, so its centre is a mean and needn't be a level. Weight in a distant band can pull a mark far out, and the centre too.", "The shares of the highest filled and the lowest empty state are means over any states that are degenerate with them. Those within 0.3 eV can differ, since a flatter band nearby can outweigh that state.", "The rest of the states lies in shells that aren't named, such as most elements' outer s, or in no orbital, as between the atoms. Most metals' empty p shells aren't projected on, so their neighbours' counts and shares take in part of that weight.", "The d shell of Dy is wide enough to take in part of the neighbours' states, so its weight in the filled states can be too high.", "The remaining notes are on the crystal's structure and ground state.", "Dy is calculated as trivalent, with its 4f electrons held in the core, so their moment and levels are left out. Its PAW file is pslibrary's, regenerated with an added f projector that was set by agreement with VASP.", "The gap in r²SCAN is usually too narrow, but the 4f levels that are left out, above all Pr's and Tb's, can really lie inside a wide gap, and make the real one narrower still."], "structure": {"cell": {"a": 9.097}, "sites": [["Dy", "8a", 0.0281, 0.0281, 0.0281], ["C", "12b", 0.3373, 0, 0.25], ["O", "12b", 0.4784, 0, 0.25], ["O", "24c", -0.0029, 0.1275, 0.2693]], "relaxed_in": "r²SCAN", "starting_structure": "a guess, made by putting other elements into another crystal's structure, and relaxing or resizing it with learned potentials"}, "values": {"filled_shells": {"Dy 5d": {"electrons_per_atom": 1.1, "centre_eV": -3.02, "lower_mark_eV": -7.0, "upper_mark_eV": -0.4}, "C 2p": {"electrons_per_atom": 1.4, "centre_eV": -5.25, "lower_mark_eV": -6.1, "upper_mark_eV": -4.8}, "O 2p": {"electrons_per_atom": 4.7, "centre_eV": -2.52, "lower_mark_eV": -6.5, "upper_mark_eV": -0.4}}, "shares_within_0.3_eV_of_the_valence_band_top_percent": {"O 2p": 94, "Dy 5d": 4, "the rest": 2}, "shares_within_0.3_eV_of_the_conduction_band_bottom_percent": {"C 2p": 38, "Dy 5d": 32, "O 2p": 20, "the rest": 9}, "shares_of_the_highest_filled_state_percent": {"O 2p": 95, "Dy 5d": 3, "the rest": 2}, "shares_of_the_lowest_empty_state_percent": {"C 2p": 37, "Dy 5d": 30, "O 2p": 19, "the rest": 14}}, "ground_state": {"method": "r²SCAN", "program": "our DFT code", "energy_above_hull_meV_per_atom": 0, "magnetic_order_without_4f_moments": "none"}, "run_times": {"this_property": ["Our DFT code, r²SCAN single point with density of states (28 atoms, 4×4×4 k-mesh, 9×9×9 k-mesh for the density of states): 51 s on 16 vCPUs (Intel Xeon)."]}}